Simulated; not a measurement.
{"formula": "K2TcO4", "space_group": "C2/m", "property": "orbital make-up of the electronic states", "method": {"name": "r²SCAN, with Löwdin's projections of the states", "program": "our DFT code", "known_error": "In our tests on 61 crystals, our DFT code and VASP agreed within 0.05 eV on a centre and 1 point on a share nine times in ten, but another choice of orbitals often changes a share by 10 to 60% of itself, and typically moves a centre by 0.1 eV, or by 0.3 for an early metal's d and 0.7 for a metal's p."}, "notes": ["Our DFT code projects the states on free atoms' orbitals, made orthogonal by Löwdin's method, and our own script averages over energy, so counts and shares are approximate.", "A shell's centre is the mean energy of the middle 80% of its filled states, over all its element's atoms, and its marks are the means around their 10% and 90% points. Its count includes its share of the bonds, so a formally empty shell has one too.", "What a shell has below the lowest energy that is counted, as in the 2s bands of N, O and F, is left out, so its count can be short.", "Energies are from the valence-band top, and states are counted down to −12 eV, or −17 for K 3p. A shell may have gaps between its marks, so its centre is a mean and needn't be a level. Weight in a distant band can pull a mark far out, and the centre too.", "The shares of the highest filled and the lowest empty state are means over any states that are degenerate with them. Those within 0.3 eV can differ, since a flatter band nearby can outweigh that state.", "The rest of the states lies in shells that aren't named, such as most elements' outer s, or in no orbital, as between the atoms. Most metals' empty p shells aren't projected on, so their neighbours' counts and shares take in part of that weight.", "The remaining notes are on the crystal's structure and ground state.", "r²SCAN can choose the wrong magnetic order, or give one to a crystal that really has none."], "caution": "The crystal's structure or ground state is in some doubt; see the notes after the results.", "structure": {"cell": {"a": 12.445, "b": 6.06, "c": 7.441, "beta": 116.22}, "sites": [["K", "4i", 0.0129, 0, 0.2357], ["K", "4i", 0.3445, 0, 0.2478], ["Tc", "4i", 0.3225, 0, 0.7713], ["O", "4i", 0.1647, 0, 0.6319], ["O", "4i", 0.4149, 0, 0.6468], ["O", "8j", 0.1444, 0.2538, 0.0869]], "relaxed_in": "r²SCAN", "starting_structure": "a guess, made by putting other elements into another crystal's structure, and relaxing or resizing it with learned potentials"}, "values": {"filled_shells": {"K 3p": {"electrons_per_atom": 6.0, "centre_eV": -14.04, "lower_mark_eV": -14.2, "upper_mark_eV": -13.9}, "Tc 4d": {"electrons_per_atom": 4.4, "centre_eV": -6.51, "lower_mark_eV": -7.0, "upper_mark_eV": -2.6}, "O 2p": {"electrons_per_atom": 4.8, "centre_eV": -4.64, "lower_mark_eV": -6.8, "upper_mark_eV": -3.3}}, "shares_within_0.3_eV_of_the_valence_band_top_percent": {"Tc 4d": 48, "O 2p": 47, "the rest": 5}, "shares_within_0.3_eV_of_the_conduction_band_bottom_percent": {"Tc 4d": 50, "O 2p": 45, "the rest": 5}, "shares_of_the_highest_filled_state_percent": {"O 2p": 49, "Tc 4d": 47, "the rest": 4}, "shares_of_the_lowest_empty_state_percent": {"Tc 4d": 50, "O 2p": 44, "the rest": 6}}, "ground_state": {"method": "r²SCAN", "program": "our DFT code", "energy_above_hull_meV_per_atom": 0, "magnetic_order": "antiferromagnetic"}, "notes_on_the_results": {"notes": ["The highest energy at which K 3p holds most of the states is −13.86 eV, and the next band begins 6.65 eV above that.", "The remaining notes are on the crystal's structure and ground state.", "Without a U, the gap in r²SCAN of a compound with moments on an open d shell can be several times too narrow."]}, "run_times": {"this_property": ["Our DFT code, r²SCAN single point with density of states (28 atoms, 75 k-points, 486-point k-mesh for the density of states, spin-polarised): 16 min on 16 vCPUs (AMD EPYC)."]}}